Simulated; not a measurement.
{"material": "P2₁/m PbTi₃O₇(001) on P4/nmm SrTiN₂(001)", "family": "junctions of semiconductors and insulators", "design": {"substrate": "SrTiN2", "film": "PbTi3O7", "fit": 1}, "method": "One abrupt interface between two stoichiometric slabs in vacuum, at 0 K, with the film strained to the substrate. Indices are on the axes of each space group's standard setting. Each crystal was relaxed beforehand in r²SCAN+rVV10 in VASP. The learned potential PET-MAD ranked its faces and endings, and with D3 chose the arrangement, and but for magnetic metals and some other magnets set the film's thinning and inner displacements and each slab's far face, which DFT holds as they are. r²SCAN+rVV10 in our DFT code (PAW, 480 eV, dipole correction) relaxed up to 6 Å on each side of the interface, and the same atoms of each slab alone, for up to three pairs of endings. The values are those of the pair with the highest work of separation less the cost of its two cuts, which is the potential's less what the bare slabs gain in DFT. Band edges are those of the unstrained bulk crystals in HSE06, plus any spin–orbit shift from r²SCAN in VASP, lined up by the atoms' potentials in each slab's middle, and followed to the interface along any field there.", "check_against_measurements": {"summary": "The valence offsets were compared with published measurements on 103 pairs, whatever face was measured, and the conduction offsets on 40, many of them derived from measured gaps. They were 0.91 and 0.93 eV off (root mean square). Half of the valence offsets were within 0.38 eV, but 19 missed by over 1 eV, and the worst by 3.9 eV. Sorted afterwards, those with a face that is said to be made neutral by a partly filled plane, or with a warning of a field, did no better than predicting no change, and those with a gap of over 6 eV were about 1.2 eV off. The work and the dipole are unchecked. About a fifth of the library was added after this comparison: most of its magnets, ordered alloys and semimetals, every crystal of over 24 atoms, and those with Pr, Nd or a noble gas.", "properties": {"valence offset": {"bar": "missed, with a mean error in a change of 0.92 eV, against a bar of 0.35 and 1.76 for predicting no change", "least_change_taken_as_resolved": "0.95 eV"}, "conduction offset": {"bar": "missed, with a mean error in a change of 0.70 eV, against a bar of 0.35 and 1.42 for predicting no change", "least_change_taken_as_resolved": "0.95 eV"}}}, "warnings": ["Nothing tests how far the two crystals would react in time, or whether this interface could be grown. Other faces, endings or oxygen contents can give very different values."], "caution": "Some of these results are doubtful; see the notes after them.", "substrate": {"formula": "SrTiN2", "space_group": "P4/nmm", "lattice_lengths_A": [3.877, 3.877, 7.692], "face": "(001)", "cells_in_the_ending": 1, "outer_planes_before_relaxing": "SrN, Ti at 1.9 Å, N₂ at 2.6 Å", "on_the_relaxed_bare_face": "each element's outermost atom lies at a depth of 0.0 Å for Sr, 0.1 Å for N and 1.9 Å for Ti", "hse06_gap_eV": 1.92, "r2scan_rvv10_gap_without_spin_orbit_coupling_eV": 1.15, "spin_orbit_coupling_included": true, "bare_ionisation_energy_eV": 3.2, "bare_electron_affinity_eV": 1.28}, "film": {"formula": "PbTi3O7", "space_group": "P2_1/m", "lattice_lengths_A": [6.585, 3.808, 10.722], "face": "(001)", "cells_in_the_ending": 1, "outer_planes_before_relaxing": "O, TiO at 0.8 Å, O at 1.0 Å, Ti at 1.6 Å", "on_the_relaxed_bare_face": "each element's outermost atom lies at a depth of 0.0 Å for O, 0.7 Å for Ti and 5.8 Å for Pb", "note": "The lattice lengths are the unstrained crystal's, and the bare levels the strained film's.", "hse06_gap_eV": 3.29, "r2scan_rvv10_gap_without_spin_orbit_coupling_eV": 2.32, "spin_orbit_coupling_included": true, "bare_ionisation_energy_eV": 7.21, "bare_electron_affinity_eV": 3.93}, "fit": "3 cells of PbTi₃O₇(001) on 5 of SrTiN₂(001), with [010] along [100], in 75.2 Å² and 252 atoms; the film is strained by +1.8% and −1.9% in the plane and +0.0% along its normal", "values": {"valence_offset_eV": -1.41, "conduction_offset_eV": -0.04, "work_of_separation_J_per_m2": 1.7, "shortest_distance_across_A": 1.82, "interface_dipole_eV": 2.6, "alignment": "between types I and II, as the two conduction edges are nearly level"}, "standard_errors": {}, "definitions": {"valence_offset_eV": "The film's valence edge less the substrate's.", "conduction_offset_eV": "The film's conduction edge less the substrate's.", "work_of_separation_J_per_m2": "The energy to part the interface into two relaxed slabs, with the film still strained.", "shortest_distance_across_A": "The shortest distance between an atom of the substrate and one of the film.", "interface_dipole_eV": "How far joining raises the film's levels against the substrate's, from where a common vacuum level puts them."}, "search": ["the learned potential PET-MAD, with D3's dispersion, relaxed 32 placings of 2 pairs of endings, and has a work of separation of 1.84 J/m² for this one", "SrTiN₂ ends, before relaxing and in one cell of its face, in SrN, Ti at 1.9 Å, N₂ at 2.6 Å", "PbTi₃O₇ ends, before relaxing and in one cell of its face, in O, TiO at 0.8 Å, O at 1.0 Å, Ti at 1.6 Å"], "other_endings": ["in the same DFT with PbTi₃O₇ ending in PbO, TiO at 0.9 Å, O at 1.3 Å, O₂ at 2.5 Å, which ranks 0.61 J/m² behind: valence offset −1.64 eV, conduction offset −0.27 eV, dipole +1.34 eV and work of separation 1.10 J/m², with a bare ionisation energy of 6.18 eV for PbTi₃O₇ and Pb–N nearest across (its joined cell's furthest atom, of O, moved 1.80 Å; less sure, for a rearranged joined cell)"], "bonding": "shortest distance across 1.82 Å (Ti–N, the film's atom first); contacts within 1.17 times their covalent radii and 0.7 Å of both atoms' shortest: Ti–N 4.0 per nm² at 1.82–1.98 Å, O–Sr 23.9 per nm² at 2.51–2.99 Å", "structure": {"cell_A": [[3.877, 0.0, 0.0], [0.0, 19.385, 0.0], [0.0, 0.0, 56.0]], "symbols": "Sr N Ti N N Ti N Sr Sr N Ti N N Ti N Sr Sr N Ti N N Ti N Sr Sr N Ti N N Ti N Sr Sr N Ti N N Ti N Sr Sr N Ti N N Ti N Sr Sr N Ti N N Ti N Sr Sr N Ti N N Ti N Sr Sr N Ti N N Ti N Sr Sr N Ti N N Ti N Sr Sr N Ti N N Ti N Sr Sr N Ti N N Ti N Sr Sr N Ti N N Ti N Sr Sr N Ti N N Ti N Sr Sr N Ti N N Ti N Sr O Pb Ti O O O O Ti Pb O O Ti O O Ti O O Ti O O Ti O O Pb Ti O O O O Ti Pb O O Ti O O Ti O O Ti O O Ti O O Pb Ti O O O O Ti Pb O O Ti O O Ti O O Ti O O Ti O O Pb Ti O O O O Ti Pb O O Ti O O Ti O O Ti O O Ti O O Pb Ti O O O O Ti Pb O O Ti O O Ti O O Ti O O Ti O O Pb Ti O O O O Ti Pb O O Ti O O Ti O O Ti O O Ti O", "substrate_atoms": 120, "positions_from_the_learned_potential_A": [[0.01, 1.94, 6.77], [1.94, 0.0, 6.93], [1.94, 0.0, 8.75], [3.87, 0.0, 9.41], [1.93, 1.94, 9.41], [3.88, 1.94, 10.06], [0.0, 1.94, 11.89], [1.94, 0.0, 12.0], [0.0, 1.94, 14.49], [1.94, 0.0, 14.59], [1.94, 0.0, 16.42], [0.0, 0.0, 17.09], [1.94, 1.94, 17.09], [0.0, 1.94, 17.76], [0.0, 1.94, 19.58], [1.94, 0.0, 19.69], [0.0, 1.94, 22.18], [1.94, 0.0, 22.29], [1.94, 0.08, 24.09], [3.88, 0.17, 24.53], [1.94, 1.94, 25.05], [3.88, 1.9, 25.53], [0.0, 1.87, 27.48], [1.94, 19.38, 27.88], [0.01, 5.82, 6.77], [1.94, 3.88, 6.93], [1.94, 3.88, 8.75], [3.87, 3.88, 9.41], [1.93, 5.82, 9.41], [3.88, 5.82, 10.06], [0.0, 5.82, 11.89], [1.94, 3.88, 12.0], [0.0, 5.82, 14.49], [1.94, 3.88, 14.59], [1.94, 3.88, 16.42], [0.0, 3.88, 17.09], [1.94, 5.82, 17.09], [0.0, 5.82, 17.76], [0.0, 5.82, 19.58], [1.94, 3.88, 19.69], [0.0, 5.82, 22.18], [1.94, 3.88, 22.29], [1.94, 3.82, 24.1], [3.88, 3.73, 24.66], [1.94, 5.76, 24.59], [0.0, 5.73, 25.24], [0.0, 5.61, 26.96], [1.94, 3.84, 27.54], [0.01, 9.7, 6.77], [1.94, 7.75, 6.93], [1.94, 7.76, 8.75], [3.87, 7.76, 9.41], [1.93, 9.7, 9.41], [3.88, 9.69, 10.06], [0.0, 9.69, 11.89], [1.94, 7.75, 12.0], [0.0, 9.69, 14.49], [1.94, 7.75, 14.59], [1.94, 7.75, 16.42], [0.0, 7.75, 17.09], [1.94, 9.69, 17.09], [0.0, 9.69, 17.76], [0.0, 9.69, 19.58], [1.94, 7.75, 19.69], [0.0, 9.69, 22.18], [1.94, 7.75, 22.29], [1.94, 7.74, 24.1], [3.88, 7.77, 24.65], [1.94, 9.68, 24.85], [0.0, 9.51, 25.58], [0.0, 8.85, 27.36], [1.94, 7.08, 27.72], [0.01, 13.57, 6.77], [1.94, 11.63, 6.93], [1.94, 11.63, 8.75], [3.87, 11.63, 9.41], [1.93, 13.57, 9.41], [3.88, 13.57, 10.06], [0.0, 13.57, 11.89], [1.94, 11.63, 12.0], [0.0, 13.57, 14.49], [1.94, 11.63, 14.59], [1.94, 11.63, 16.42], [0.0, 11.63, 17.09], [1.94, 13.57, 17.09], [0.0, 13.57, 17.76], [0.0, 13.57, 19.58], [1.94, 11.63, 19.69], [0.0, 13.57, 22.18], [1.94, 11.63, 22.29], [1.94, 11.62, 24.24], [3.88, 11.66, 25.01], [1.94, 13.61, 24.95], [0.0, 13.69, 25.61], [0.0, 14.1, 27.53], [1.94, 12.29, 28.34], [0.01, 17.45, 6.77], [1.94, 15.51, 6.93], [1.94, 15.51, 8.75], [3.87, 15.51, 9.41], [1.93, 17.45, 9.41], [3.88, 17.45, 10.06], [0.0, 17.45, 11.89], [1.94, 15.51, 12.0], [0.0, 17.45, 14.49], [1.94, 15.51, 14.59], [1.94, 15.51, 16.42], [0.0, 15.51, 17.09], [1.94, 17.45, 17.09], [0.0, 17.45, 17.76], [0.0, 17.45, 19.58], [1.94, 15.51, 19.69], [0.0, 17.45, 22.18], [1.94, 15.51, 22.29], [1.94, 15.53, 24.12], [3.88, 15.53, 24.78], [1.94, 17.51, 24.58], [0.0, 17.62, 25.22], [0.0, 17.88, 26.92], [1.94, 16.13, 27.38], [0.0, 11.51, 49.23], [1.95, 9.97, 48.97], [0.0, 6.38, 48.03], [1.94, 6.25, 47.75], [0.0, 8.23, 48.09], [1.94, 10.19, 46.67], [0.0, 12.11, 46.22], [1.94, 11.93, 45.97], [0.01, 8.95, 45.82], [1.94, 7.34, 45.25], [1.94, 11.58, 44.06], [1.94, 7.07, 43.45], [1.94, 8.97, 43.17], [0.0, 7.0, 43.07], [1.94, 10.56, 42.44], [0.0, 10.8, 42.02], [1.94, 12.64, 41.58], [0.0, 6.41, 41.15], [1.94, 9.97, 40.53], [0.0, 8.0, 40.42], [0.01, 9.9, 40.14], [0.0, 11.84, 39.53], [0.0, 9.6, 38.34], [1.94, 7.92, 38.1], [0.01, 11.45, 37.54], [1.94, 11.25, 37.28], [0.0, 6.75, 37.07], [1.94, 8.72, 35.91], [0.0, 10.69, 35.7], [1.94, 10.49, 35.44], [0.01, 7.55, 34.88], [1.94, 12.34, 34.64], [1.94, 10.08, 33.42], [1.95, 12.04, 32.92], [1.94, 7.47, 32.39], [0.0, 11.97, 32.68], [1.95, 9.08, 31.75], [0.0, 9.42, 31.35], [1.94, 11.26, 31.01], [0.01, 11.43, 30.84], [1.94, 8.81, 29.66], [0.0, 6.83, 29.64], [0.0, 8.97, 29.19], [0.0, 10.85, 29.04], [0.0, 5.04, 49.23], [1.95, 3.51, 48.97], [0.0, 19.31, 48.03], [1.94, 19.17, 47.75], [0.0, 1.77, 48.09], [1.94, 3.73, 46.67], [0.0, 5.65, 46.22], [1.94, 5.47, 45.97], [0.01, 2.49, 45.82], [1.94, 0.88, 45.25], [1.94, 5.12, 44.06], [1.94, 0.61, 43.45], [1.94, 2.51, 43.17], [0.0, 0.54, 43.07], [1.94, 4.1, 42.44], [0.0, 4.33, 42.02], [1.94, 6.18, 41.58], [0.0, 19.34, 41.15], [1.94, 3.51, 40.53], [0.0, 1.54, 40.42], [0.01, 3.44, 40.14], [0.0, 5.37, 39.53], [0.0, 3.14, 38.34], [1.94, 1.46, 38.1], [0.01, 4.98, 37.54], [1.94, 4.79, 37.28], [0.0, 0.29, 37.07], [1.94, 2.26, 35.91], [0.0, 4.23, 35.7], [1.94, 4.03, 35.44], [0.01, 1.09, 34.88], [1.94, 5.87, 34.64], [1.94, 3.64, 33.39], [1.94, 5.56, 32.84], [1.94, 0.97, 32.45], [0.0, 5.58, 32.47], [1.95, 2.59, 31.79], [0.0, 2.72, 31.42], [1.94, 4.88, 30.9], [0.01, 5.27, 30.49], [1.94, 2.08, 29.72], [0.0, 0.04, 29.7], [0.0, 2.07, 29.41], [0.0, 3.99, 29.16], [0.0, 17.97, 49.23], [1.95, 16.43, 48.97], [0.0, 12.84, 48.03], [1.94, 12.71, 47.75], [0.0, 14.69, 48.09], [1.94, 16.65, 46.67], [0.0, 18.57, 46.22], [1.94, 18.39, 45.97], [0.01, 15.41, 45.82], [1.94, 13.8, 45.25], [1.94, 18.04, 44.06], [1.94, 13.53, 43.45], [1.94, 15.43, 43.17], [0.0, 13.47, 43.07], [1.94, 17.02, 42.44], [0.0, 17.26, 42.02], [1.94, 19.1, 41.58], [0.0, 12.88, 41.15], [1.94, 16.43, 40.53], [0.0, 14.46, 40.42], [0.01, 16.37, 40.14], [0.0, 18.3, 39.53], [0.0, 16.07, 38.34], [1.94, 14.38, 38.1], [0.01, 17.91, 37.54], [1.94, 17.71, 37.28], [0.0, 13.22, 37.07], [1.94, 15.18, 35.91], [0.0, 17.15, 35.7], [1.94, 16.95, 35.44], [0.01, 14.02, 34.88], [1.94, 18.8, 34.64], [1.94, 16.54, 33.43], [1.95, 18.49, 32.85], [1.94, 13.91, 32.49], [0.0, 18.4, 32.47], [1.95, 15.52, 31.83], [0.0, 15.7, 31.43], [1.94, 17.6, 30.94], [0.01, 17.82, 30.54], [1.94, 14.87, 29.69], [0.01, 13.07, 30.16], [0.0, 14.78, 29.42], [0.0, 16.67, 29.09]], "relaxed_positions_A": [[0.01, 1.94, 6.77], [1.94, 0.0, 6.93], [1.94, 0.0, 8.75], [3.87, 0.0, 9.41], [1.93, 1.94, 9.41], [3.88, 1.94, 10.06], [0.0, 1.94, 11.89], [1.94, 0.0, 12.0], [0.0, 1.94, 14.49], [1.94, 0.0, 14.59], [1.94, 0.0, 16.42], [0.0, 0.0, 17.09], [1.94, 1.94, 17.09], [0.0, 1.94, 17.76], [0.0, 1.94, 19.58], [1.94, 0.0, 19.69], [0.0, 1.94, 22.18], [1.94, 0.0, 22.29], [1.94, 0.06, 24.08], [3.88, 0.14, 24.55], [1.94, 1.93, 25.01], [3.88, 1.9, 25.52], [0.0, 1.88, 27.48], [1.94, 19.38, 27.85], [0.01, 5.82, 6.77], [1.94, 3.88, 6.93], [1.94, 3.88, 8.75], [3.87, 3.88, 9.41], [1.93, 5.82, 9.41], [3.88, 5.82, 10.06], [0.0, 5.82, 11.89], [1.94, 3.88, 12.0], [0.0, 5.82, 14.49], [1.94, 3.88, 14.59], [1.94, 3.88, 16.42], [0.0, 3.88, 17.09], [1.94, 5.82, 17.09], [0.0, 5.82, 17.76], [0.0, 5.82, 19.58], [1.94, 3.88, 19.69], [0.0, 5.82, 22.18], [1.94, 3.88, 22.29], [1.94, 3.82, 24.09], [3.88, 3.74, 24.67], [1.94, 5.77, 24.6], [0.0, 5.72, 25.26], [0.0, 5.62, 26.99], [1.94, 3.86, 27.52], [0.01, 9.7, 6.77], [1.94, 7.75, 6.93], [1.94, 7.76, 8.75], [3.87, 7.76, 9.41], [1.93, 9.7, 9.41], [3.88, 9.69, 10.06], [0.0, 9.69, 11.89], [1.94, 7.75, 12.0], [0.0, 9.69, 14.49], [1.94, 7.75, 14.59], [1.94, 7.75, 16.42], [0.0, 7.75, 17.09], [1.94, 9.69, 17.09], [0.0, 9.69, 17.76], [0.0, 9.69, 19.58], [1.94, 7.75, 19.69], [0.0, 9.69, 22.18], [1.94, 7.75, 22.29], [1.94, 7.74, 24.09], [3.88, 7.77, 24.66], [1.94, 9.68, 24.86], [0.0, 9.52, 25.54], [0.0, 8.9, 27.36], [1.94, 7.11, 27.69], [0.01, 13.57, 6.77], [1.94, 11.63, 6.93], [1.94, 11.63, 8.75], [3.87, 11.63, 9.41], [1.93, 13.57, 9.41], [3.88, 13.57, 10.06], [0.0, 13.57, 11.89], [1.94, 11.63, 12.0], [0.0, 13.57, 14.49], [1.94, 11.63, 14.59], [1.94, 11.63, 16.42], [0.0, 11.63, 17.09], [1.94, 13.57, 17.09], [0.0, 13.57, 17.76], [0.0, 13.57, 19.58], [1.94, 11.63, 19.69], [0.0, 13.57, 22.18], [1.94, 11.63, 22.29], [1.94, 11.63, 24.22], [3.88, 11.65, 24.96], [1.94, 13.6, 24.97], [0.0, 13.69, 25.6], [0.0, 14.09, 27.55], [1.94, 12.26, 28.29], [0.01, 17.45, 6.77], [1.94, 15.51, 6.93], [1.94, 15.51, 8.75], [3.87, 15.51, 9.41], [1.93, 17.45, 9.41], [3.88, 17.45, 10.06], [0.0, 17.45, 11.89], [1.94, 15.51, 12.0], [0.0, 17.45, 14.49], [1.94, 15.51, 14.59], [1.94, 15.51, 16.42], [0.0, 15.51, 17.09], [1.94, 17.45, 17.09], [0.0, 17.45, 17.76], [0.0, 17.45, 19.58], [1.94, 15.51, 19.69], [0.0, 17.45, 22.18], [1.94, 15.51, 22.29], [1.94, 15.52, 24.11], [3.88, 15.5, 24.77], [1.94, 17.49, 24.59], [0.0, 17.62, 25.24], [0.0, 17.86, 26.94], [1.94, 16.11, 27.36], [0.0, 11.53, 49.23], [1.95, 9.99, 48.97], [0.0, 6.4, 48.03], [1.94, 6.27, 47.75], [-0.0, 8.25, 48.09], [1.94, 10.21, 46.67], [-0.0, 12.13, 46.22], [1.94, 11.95, 45.97], [0.01, 8.97, 45.81], [1.94, 7.36, 45.25], [1.94, 11.6, 44.06], [1.94, 7.09, 43.45], [1.94, 8.99, 43.17], [0.0, 7.03, 43.07], [1.94, 10.58, 42.44], [0.0, 10.82, 42.02], [1.94, 12.66, 41.58], [0.0, 6.44, 41.15], [1.94, 9.99, 40.53], [0.0, 8.02, 40.42], [0.01, 9.93, 40.14], [0.0, 11.86, 39.53], [0.0, 9.63, 38.34], [1.94, 7.94, 38.1], [0.0, 11.47, 37.54], [1.94, 11.27, 37.28], [0.0, 6.77, 37.07], [1.94, 8.74, 35.91], [0.0, 10.71, 35.7], [1.94, 10.51, 35.44], [0.0, 7.58, 34.88], [1.94, 12.36, 34.64], [1.94, 10.09, 33.44], [1.94, 12.06, 32.91], [1.94, 7.48, 32.4], [0.0, 11.99, 32.69], [1.94, 9.09, 31.76], [0.0, 9.43, 31.37], [1.94, 11.25, 31.03], [0.0, 11.43, 30.83], [1.94, 8.81, 29.68], [0.0, 6.82, 29.64], [0.0, 8.96, 29.18], [0.0, 10.86, 29.05], [0.0, 5.07, 49.23], [1.95, 3.53, 48.97], [0.0, 19.33, 48.03], [1.94, 19.19, 47.75], [-0.0, 1.79, 48.09], [1.94, 3.75, 46.67], [-0.0, 5.67, 46.22], [1.94, 5.49, 45.97], [0.01, 2.51, 45.81], [1.94, 0.9, 45.25], [1.94, 5.14, 44.06], [1.94, 0.63, 43.45], [1.94, 2.53, 43.17], [0.0, 0.56, 43.07], [1.94, 4.12, 42.44], [0.0, 4.36, 42.02], [1.94, 6.2, 41.58], [0.0, 19.36, 41.15], [1.94, 3.53, 40.53], [0.0, 1.56, 40.42], [0.01, 3.46, 40.14], [0.0, 5.4, 39.53], [0.0, 3.16, 38.34], [1.94, 1.48, 38.1], [0.0, 5.01, 37.54], [1.94, 4.81, 37.28], [0.0, 0.31, 37.07], [1.94, 2.28, 35.91], [0.0, 4.25, 35.7], [1.94, 4.05, 35.44], [0.0, 1.11, 34.88], [1.94, 5.89, 34.64], [1.94, 3.66, 33.42], [1.94, 5.56, 32.84], [1.94, 0.99, 32.48], [0.0, 5.58, 32.47], [1.94, 2.61, 31.78], [0.0, 2.74, 31.43], [1.94, 4.87, 30.92], [0.0, 5.27, 30.49], [1.94, 2.08, 29.74], [0.0, 0.03, 29.69], [0.0, 2.07, 29.4], [0.0, 3.99, 29.16], [0.0, 17.99, 49.23], [1.95, 16.46, 48.97], [0.0, 12.87, 48.03], [1.94, 12.73, 47.75], [-0.0, 14.71, 48.09], [1.94, 16.67, 46.67], [-0.0, 18.6, 46.22], [1.94, 18.42, 45.97], [0.01, 15.44, 45.81], [1.94, 13.83, 45.25], [1.94, 18.06, 44.06], [1.94, 13.55, 43.45], [1.94, 15.45, 43.17], [0.0, 13.49, 43.07], [1.94, 17.04, 42.44], [0.0, 17.28, 42.02], [1.94, 19.12, 41.58], [0.0, 12.9, 41.15], [1.94, 16.45, 40.53], [0.0, 14.49, 40.42], [0.01, 16.39, 40.14], [0.0, 18.32, 39.53], [0.0, 16.09, 38.34], [1.94, 14.4, 38.1], [0.0, 17.93, 37.54], [1.94, 17.73, 37.28], [0.0, 13.24, 37.07], [1.94, 15.21, 35.91], [0.0, 17.18, 35.7], [1.94, 16.97, 35.44], [0.0, 14.04, 34.88], [1.94, 18.82, 34.64], [1.94, 16.56, 33.45], [1.94, 18.5, 32.84], [1.94, 13.92, 32.5], [0.0, 18.43, 32.46], [1.94, 15.54, 31.82], [0.0, 15.73, 31.46], [1.94, 17.6, 30.95], [0.0, 17.82, 30.54], [1.94, 14.89, 29.73], [0.0, 13.08, 30.17], [0.0, 14.77, 29.4], [0.0, 16.67, 29.1]], "largest_force_eV_per_A": 0.013}, "notes_on_the_results": {"warnings": ["The crystals have begun to react or mix, and the values include that. These atoms have lost at least half of their shortest bonds to their own crystal, and are bonded to the other: 1 Sr of SrTiN₂ (from N to O)."]}, "run_times": ["structure search with the learned potential PET-MAD and D3 (252 atoms): 477 s on 16 vCPUs (AMD EPYC).", "r²SCAN+rVV10 potentials and edges of a bulk crystal in our DFT code, 2 runs (8 to 22 atoms): 14 to 18 s each on 16 vCPUs (AMD EPYC).", "HSE06 band edges of a bulk crystal in our DFT code (8 atoms): 4 s on 16 vCPUs (AMD EPYC).", "HSE06 band edges of a bulk crystal in our DFT code (22 atoms): 10 s on 60 vCPUs (AMD EPYC).", "r²SCAN+rVV10 relaxation of a slab in our DFT code, 5 runs (120 to 252 atoms): 127 to 3,103 s each on 16 vCPUs (AMD EPYC, Intel Xeon).", "r²SCAN+rVV10 single point of a slab in our DFT code, 2 runs (252 atoms): 507 to 575 s each on 60 vCPUs (Intel Xeon).", "r²SCAN+rVV10 single point of a slab in our DFT code, 3 runs (120 to 132 atoms): 134 to 207 s each on 16 vCPUs (AMD EPYC, Intel Xeon)."]}